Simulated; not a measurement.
{"series": "On bare β-Ga₂O₃(010), one Ga atom takes 3 Cl and then one CH₃CN after another", "what_changes": "their number", "about": "These values are gathered from the members' own records, and the series may have further members that aren't given here. A pair of members is compared in the methods that have both. The methods disagree on it if two put it in opposite orders, each by more than any stated margin, and it's otherwise too close to tell if one is within that margin. Signs are counted likewise. A percentage is null where the mean size is within the margin. Agreement between methods doesn't show that they're right.", "quantities": [{"quantity": "the energy to take up the last ligand, in eV", "methods_and_checks": ["A model of a step in thermal atomic layer etching. Materials and reagents are varied systematically, so this pair needn't be a known or workable etch. Each value is the energy of its equation's right side less the left, so a large positive one is a very unfavourable step. What isn't in square brackets is a gas. Each gas is the one written molecule, though some would condense or form dimers, as those of Al and Ga do strongly. Plane-wave PAW DFT, with no zero-point terms. Learned potentials proposed the structures, r²SCAN+rVV10 converged them, and any other method is a single point on those. RPBE has no dispersion term, so can put a state that dispersion binds, as it does a large adsorbed molecule, far too high. This sort of step hasn't been checked against measurements on surfaces. With two or more ligands on the atom, one search alone can miss a far lower form. "], "members": [{"member": "1", "note": "[Ga with 3 Cl, 3 H] + CH₃CN → [Ga with 3 Cl and 1 CH₃CN, 3 H]. With 3 Cl, 1 of the surface's own O has changed site. That state's energy includes this, on which the methods can differ much. With 3 Cl, the Ga atom has moved 3.7 Å from its site, and is already partly removed. With 3 Cl and 1 CH₃CN, 1 of the surface's own O has changed site. That state's energy includes this, on which the methods can differ much. With 3 Cl and 1 CH₃CN, the Ga atom has moved 2.8 Å from its site, and is already partly removed. By a learned potential, the surface with 3 Cl and 1 CH₃CN on its Ga atom and 3 H on its O atoms is metastable by about 1.2 eV. The whole face can rebuild to a lower form.", "r²SCAN+rVV10": -0.26, "HSE06-D3(BJ)": -0.28, "rev-vdW-DF2": -0.27, "RPBE": 0.06, "ωB97M-V": -0.23}, {"member": "2", "note": "[Ga with 3 Cl and 1 CH₃CN, 3 H] + CH₃CN → [Ga with 3 Cl and 2 CH₃CN, 3 H]. With 3 Cl and 1 CH₃CN, 1 of the surface's own O has changed site. That state's energy includes this, on which the methods can differ much. With 3 Cl and 1 CH₃CN, the Ga atom has moved 2.8 Å from its site, and is already partly removed. With 3 Cl and 2 CH₃CN, 1 of the surface's own O has changed site. That state's energy includes this, on which the methods can differ much. With 3 Cl and 2 CH₃CN, the Ga atom has moved 2.8 Å from its site, and is already partly removed. By a learned potential, the surface with 3 Cl and 1 CH₃CN on its Ga atom and 3 H on its O atoms is metastable by about 1.2 eV. The whole face can rebuild to a lower form.", "r²SCAN+rVV10": -0.67, "HSE06-D3(BJ)": -0.57, "rev-vdW-DF2": -0.49, "RPBE": 0.39, "ωB97M-V": -0.7}], "agreement": {"margin": 0.03, "all methods but RPBE": {"on_each_member's_sign": {"agree": 2, "disagree": 0}, "on_each_pair's_order": {"agree": 1, "disagree": 0}}, "all methods": {"on_each_member's_sign": {"agree": 0, "disagree": 2}, "on_each_pair's_order": {"agree": 0, "disagree": 1}}, "HSE06-D3(BJ) against r²SCAN+rVV10": {"on_each_member's_sign": {"agree": 2, "disagree": 0}, "on_each_pair's_order": {"agree": 1, "disagree": 0}, "mean_difference": 0.04, "mean_absolute_difference_as_percent_of_the_mean_size": 12.9, "mean_absolute_difference_in_changes_between_members_as_percent_of_their_mean_size": 29.3}, "rev-vdW-DF2 against r²SCAN+rVV10": {"on_each_member's_sign": {"agree": 2, "disagree": 0}, "on_each_pair's_order": {"agree": 1, "disagree": 0}, "mean_difference": 0.085, "mean_absolute_difference_as_percent_of_the_mean_size": 20.4, "mean_absolute_difference_in_changes_between_members_as_percent_of_their_mean_size": 46.3}, "ωB97M-V against r²SCAN+rVV10": {"on_each_member's_sign": {"agree": 2, "disagree": 0}, "on_each_pair's_order": {"agree": 1, "disagree": 0}, "mean_difference": 0.0, "mean_absolute_difference_as_percent_of_the_mean_size": 6.5, "mean_absolute_difference_in_changes_between_members_as_percent_of_their_mean_size": 14.6}, "RPBE against r²SCAN+rVV10": {"on_each_member's_sign": {"agree": 0, "disagree": 2}, "on_each_pair's_order": {"agree": 0, "disagree": 1}, "mean_difference": 0.69, "mean_absolute_difference_as_percent_of_the_mean_size": 148.4, "mean_absolute_difference_in_changes_between_members_as_percent_of_their_mean_size": 180.5}}}, {"quantity": "the energy for the atom to leave with its ligands, in eV", "methods_and_checks": ["A model of a step in thermal atomic layer etching. Materials and reagents are varied systematically, so this pair needn't be a known or workable etch. Each value is the energy of its equation's right side less the left, so a large positive one is a very unfavourable step. What isn't in square brackets is a gas. Each gas is the one written molecule, though some would condense or form dimers, as those of Al and Ga do strongly. Plane-wave PAW DFT, with no zero-point terms. Learned potentials proposed the structures, r²SCAN+rVV10 converged them, and any other method is a single point on those. RPBE has no dispersion term, so can put a state that dispersion binds, as it does a large adsorbed molecule, far too high. This sort of step hasn't been checked against measurements on surfaces. With two or more ligands on the atom, one search alone can miss a far lower form. "], "members": [{"member": "1", "note": "[Ga with 3 Cl and 1 CH₃CN, 3 H] → [vacancy, 3 H] + GaCl₃(CH₃CN). With 3 Cl and 1 CH₃CN, 1 of the surface's own O has changed site. That state's energy includes this, on which the methods can differ much. With 3 Cl and 1 CH₃CN, the Ga atom has moved 2.8 Å from its site, and is already partly removed. Around the vacancy, 1 of the surface's own O has changed site. That state's energy includes this, on which the methods can differ much. By a learned potential, the surface with 3 Cl and 1 CH₃CN on its Ga atom and 3 H on its O atoms is metastable by about 1.2 eV. The whole face can rebuild to a lower form.", "r²SCAN+rVV10": 3.08, "HSE06-D3(BJ)": 3.15, "rev-vdW-DF2": 2.59, "RPBE": 1.06, "ωB97M-V": 3.0}, {"member": "2", "note": "[Ga with 3 Cl and 2 CH₃CN, 3 H] → [vacancy, 3 H] + GaCl₃(CH₃CN)₂. With 3 Cl and 2 CH₃CN, 1 of the surface's own O has changed site. That state's energy includes this, on which the methods can differ much. With 3 Cl and 2 CH₃CN, the Ga atom has moved 2.8 Å from its site, and is already partly removed. Around the vacancy, 1 of the surface's own O has changed site. That state's energy includes this, on which the methods can differ much. By a learned potential, the surface with 3 Cl and 2 CH₃CN on its Ga atom and 3 H on its O atoms is metastable by about 1.1 eV. The whole face can rebuild to a lower form.", "r²SCAN+rVV10": 3.52, "HSE06-D3(BJ)": 3.52, "rev-vdW-DF2": 2.92, "RPBE": 0.75, "ωB97M-V": 3.48}], "agreement": {"margin": 0.03, "all methods but RPBE": {"on_each_member's_sign": {"agree": 2, "disagree": 0}, "on_each_pair's_order": {"agree": 1, "disagree": 0}}, "all methods": {"on_each_member's_sign": {"agree": 2, "disagree": 0}, "on_each_pair's_order": {"agree": 0, "disagree": 1}}, "HSE06-D3(BJ) against r²SCAN+rVV10": {"on_each_member's_sign": {"agree": 2, "disagree": 0}, "on_each_pair's_order": {"agree": 1, "disagree": 0}, "mean_difference": 0.035, "mean_absolute_difference_as_percent_of_the_mean_size": 1.1, "mean_absolute_difference_in_changes_between_members_as_percent_of_their_mean_size": 15.9}, "rev-vdW-DF2 against r²SCAN+rVV10": {"on_each_member's_sign": {"agree": 2, "disagree": 0}, "on_each_pair's_order": {"agree": 1, "disagree": 0}, "mean_difference": -0.545, "mean_absolute_difference_as_percent_of_the_mean_size": 16.5, "mean_absolute_difference_in_changes_between_members_as_percent_of_their_mean_size": 25.0}, "ωB97M-V against r²SCAN+rVV10": {"on_each_member's_sign": {"agree": 2, "disagree": 0}, "on_each_pair's_order": {"agree": 1, "disagree": 0}, "mean_difference": -0.06, "mean_absolute_difference_as_percent_of_the_mean_size": 1.8, "mean_absolute_difference_in_changes_between_members_as_percent_of_their_mean_size": 9.1}, "RPBE against r²SCAN+rVV10": {"on_each_member's_sign": {"agree": 2, "disagree": 0}, "on_each_pair's_order": {"agree": 0, "disagree": 1}, "mean_difference": -2.4, "mean_absolute_difference_as_percent_of_the_mean_size": 72.6, "mean_absolute_difference_in_changes_between_members_as_percent_of_their_mean_size": 170.5}}}, {"quantity": "the energy of the whole removal from this site, in eV", "methods_and_checks": ["A model of a step in thermal atomic layer etching. Materials and reagents are varied systematically, so this pair needn't be a known or workable etch. Each value is the energy of its equation's right side less the left, so a large positive one is a very unfavourable step. What isn't in square brackets is a gas. Each gas is the one written molecule, though some would condense or form dimers, as those of Al and Ga do strongly. Plane-wave PAW DFT, with no zero-point terms. Learned potentials proposed the structures, r²SCAN+rVV10 converged them, and any other method is a single point on those. RPBE has no dispersion term, so can put a state that dispersion binds, as it does a large adsorbed molecule, far too high. This sort of step hasn't been checked against measurements on surfaces. With two or more ligands on the atom, one search alone can miss a far lower form. "], "members": [{"member": "1", "note": "[surface] + 3 HCl + CH₃CN → [vacancy, 3 H] + GaCl₃(CH₃CN). Around the vacancy, 1 of the surface's own O has changed site. That state's energy includes this, on which the methods can differ much. The whole face can rebuild to a lower form.", "r²SCAN+rVV10": -4.91, "HSE06-D3(BJ)": -4.92, "rev-vdW-DF2": -4.55, "RPBE": -4.54, "ωB97M-V": -4.81}, {"member": "2", "note": "[surface] + 3 HCl + 2 CH₃CN → [vacancy, 3 H] + GaCl₃(CH₃CN)₂. Around the vacancy, 1 of the surface's own O has changed site. That state's energy includes this, on which the methods can differ much. The whole face can rebuild to a lower form.", "r²SCAN+rVV10": -5.13, "HSE06-D3(BJ)": -5.12, "rev-vdW-DF2": -4.71, "RPBE": -4.47, "ωB97M-V": -5.03}], "agreement": {"margin": 0.03, "all methods but RPBE": {"on_each_member's_sign": {"agree": 2, "disagree": 0}, "on_each_pair's_order": {"agree": 1, "disagree": 0}}, "all methods": {"on_each_member's_sign": {"agree": 2, "disagree": 0}, "on_each_pair's_order": {"agree": 0, "disagree": 1}}, "HSE06-D3(BJ) against r²SCAN+rVV10": {"on_each_member's_sign": {"agree": 2, "disagree": 0}, "on_each_pair's_order": {"agree": 1, "disagree": 0}, "mean_difference": 0.0, "mean_absolute_difference_as_percent_of_the_mean_size": 0.2, "mean_absolute_difference_in_changes_between_members_as_percent_of_their_mean_size": 9.1}, "rev-vdW-DF2 against r²SCAN+rVV10": {"on_each_member's_sign": {"agree": 2, "disagree": 0}, "on_each_pair's_order": {"agree": 1, "disagree": 0}, "mean_difference": 0.39, "mean_absolute_difference_as_percent_of_the_mean_size": 7.8, "mean_absolute_difference_in_changes_between_members_as_percent_of_their_mean_size": 27.3}, "ωB97M-V against r²SCAN+rVV10": {"on_each_member's_sign": {"agree": 2, "disagree": 0}, "on_each_pair's_order": {"agree": 1, "disagree": 0}, "mean_difference": 0.1, "mean_absolute_difference_as_percent_of_the_mean_size": 2.0, "mean_absolute_difference_in_changes_between_members_as_percent_of_their_mean_size": 0.0}, "RPBE against r²SCAN+rVV10": {"on_each_member's_sign": {"agree": 2, "disagree": 0}, "on_each_pair's_order": {"agree": 0, "disagree": 1}, "mean_difference": 0.515, "mean_absolute_difference_as_percent_of_the_mean_size": 10.3, "mean_absolute_difference_in_changes_between_members_as_percent_of_their_mean_size": 131.8}}}, {"quantity": "the energy of the whole removal from the bulk crystal, in eV", "methods_and_checks": ["A model of a step in thermal atomic layer etching. Materials and reagents are varied systematically, so this pair needn't be a known or workable etch. Each value is the energy of its equation's right side less the left, so a large positive one is a very unfavourable step. What isn't in square brackets is a gas. Each gas is the one written molecule, though some would condense or form dimers, as those of Al and Ga do strongly. Plane-wave PAW DFT, with no zero-point terms. Learned potentials proposed the structures, r²SCAN+rVV10 converged them, and any other method is a single point on those. RPBE has no dispersion term, so can put a state that dispersion binds, as it does a large adsorbed molecule, far too high. This sort of step hasn't been checked against measurements on surfaces. With two or more ligands on the atom, one search alone can miss a far lower form. "], "members": [{"member": "1", "note": "[Ga's share of the crystal] + 3 HCl + CH₃CN → GaCl₃(CH₃CN) + 1.5 H₂O.", "r²SCAN+rVV10": -0.93, "HSE06-D3(BJ)": -1.04, "rev-vdW-DF2": -1.02, "RPBE": -1.62, "ωB97M-V": -0.88}, {"member": "2", "note": "[Ga's share of the crystal] + 3 HCl + 2 CH₃CN → GaCl₃(CH₃CN)₂ + 1.5 H₂O.", "r²SCAN+rVV10": -1.15, "HSE06-D3(BJ)": -1.24, "rev-vdW-DF2": -1.18, "RPBE": -1.55, "ωB97M-V": -1.1}], "agreement": {"margin": 0.03, "all methods but RPBE": {"on_each_member's_sign": {"agree": 2, "disagree": 0}, "on_each_pair's_order": {"agree": 1, "disagree": 0}}, "all methods": {"on_each_member's_sign": {"agree": 2, "disagree": 0}, "on_each_pair's_order": {"agree": 0, "disagree": 1}}, "HSE06-D3(BJ) against r²SCAN+rVV10": {"on_each_member's_sign": {"agree": 2, "disagree": 0}, "on_each_pair's_order": {"agree": 1, "disagree": 0}, "mean_difference": -0.1, "mean_absolute_difference_as_percent_of_the_mean_size": 9.6, "mean_absolute_difference_in_changes_between_members_as_percent_of_their_mean_size": 9.1}, "rev-vdW-DF2 against r²SCAN+rVV10": {"on_each_member's_sign": {"agree": 2, "disagree": 0}, "on_each_pair's_order": {"agree": 1, "disagree": 0}, "mean_difference": -0.06, "mean_absolute_difference_as_percent_of_the_mean_size": 5.8, "mean_absolute_difference_in_changes_between_members_as_percent_of_their_mean_size": 27.3}, "ωB97M-V against r²SCAN+rVV10": {"on_each_member's_sign": {"agree": 2, "disagree": 0}, "on_each_pair's_order": {"agree": 1, "disagree": 0}, "mean_difference": 0.05, "mean_absolute_difference_as_percent_of_the_mean_size": 4.8, "mean_absolute_difference_in_changes_between_members_as_percent_of_their_mean_size": 0.0}, "RPBE against r²SCAN+rVV10": {"on_each_member's_sign": {"agree": 2, "disagree": 0}, "on_each_pair's_order": {"agree": 0, "disagree": 1}, "mean_difference": -0.545, "mean_absolute_difference_as_percent_of_the_mean_size": 52.4, "mean_absolute_difference_in_changes_between_members_as_percent_of_their_mean_size": 131.8}}}]}